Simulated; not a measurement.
{"formula": "ScUTe3", "space_group": "Cmcm", "property": "band gap", "method": {"name": "HSE06, without phonons or spin–orbit coupling", "program": "dft", "known_error": "In our tests HSE06 and r²SCAN disagreed on which magnets are half-metals, as on Co₂MnSi and Co₂FeSi, and we have no test of one spin's gap against measurement."}, "notes": ["HSE06 exaggerates a metal's splitting of the spins, and can make a half-metal of one that really has no such gap, or no moments.", "The calculation keeps the crystal's symmetry, so it could miss a gap that needs orbitals or charges to order, or atoms to pair.", "The remaining notes are on the crystal's structure and ground state.", "A partly filled 5f shell has several states in r²SCAN, and a calculation can end in one that is up to 0.1 eV per atom above the lowest, with another gap and another ranking of the magnetic orders. In our tests, r²SCAN's volumes for metals with moments on uranium ran from 4% too small to 7% too large.", "DFT can miss strong correlation in the 5f bands of uranium, so the real states at the Fermi level may be quite different.", "r²SCAN+rVV10 can give a metal moments that are too large, or that the real one lacks, and can choose the wrong order."], "caution": "Some of these results are doubtful; see the notes after them.", "structure": {"cell": {"a": 4.185, "b": 13.699, "c": 10.438}, "sites": [["Sc", "4a", 0, 0, 0], ["U", "4c", 0, 0.2502, 0.25], ["Te", "4c", 0, 0.9209, 0.25], ["Te", "8f", 0, 0.3567, 0.5571]], "relaxed_in": "r²SCAN+rVV10", "starting_structure": "a guess, made by putting other elements into another crystal's structure, and relaxing or resizing it with learned potentials"}, "values": {"band_gap_eV": 0.0, "gap_of_one_spin_eV": 0.34}, "ground_state": {"method": "r²SCAN+rVV10", "program": "dft", "energy_above_hull_meV_per_atom": 0, "band_gap_eV": 0.0, "band_gap_with_spin_orbit_eV": 0.0, "magnetic_order": "ferromagnetic", "kind_of_order_is_decided_in_this_method": false}, "notes_on_the_results": {"notes": ["The valence and conduction bands overlap, by at least 0.17 eV.", "It is a half-metal in HSE06: the minority spin has a gap of 0.34 eV, with the Fermi level about 0.2 eV above the gap's lower edge.", "HSE06's state is the lower of two that were found with the d or f orbitals filled differently, by 6 meV per atom.", "In r²SCAN+rVV10 it isn't a half-metal.", "The remaining notes are on the crystal's structure and ground state.", "The ground state's moments on uranium are the spins alone, without the orbital moments that spin–orbit coupling brings. The real moments on uranium, and their order, may be quite different, and in many such metals they vanish.", "The magnetic order is undecided, since the lowest states are too close to rank with confidence."]}, "run_times": {"this_property": ["HSE06 single point with band energies (10 atoms, 81 k-points, bands at 9 k-points, spin-polarised): 16 min on 16 vCPUs (Intel Xeon).", "HSE06 single point with band energies (10 atoms, 81 k-points, bands at 9 k-points, spin-polarised): 26 min on 32 vCPUs (Intel Xeon).", "PBEsol+U single point, 3 runs (10 atoms, 12 k-points, spin-polarised): 22 to 58 s each on 4 vCPUs (Intel Xeon), summing to 1.7 min.", "PBEsol+U search for the lowest filling of the orbitals (10 atoms, 12 k-points, spin-polarised, light settings): 4.0 min on 4 vCPUs (Intel Xeon).", "Together these used 18 vCPU-hours."]}}